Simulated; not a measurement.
{"reaction": "Ga(C2H5)3 + O → Ga(CH3CH)(C2H5)2 + OH", "what": "Abstraction in the gas: O takes H from C.", "about": "One reaction of two uncharged molecules in the gas. The first is a precursor for atomic layer or chemical vapour deposition, a fragment of one or the product of its earlier exchanges, and the other a co-reactant, etchant, by-product or radical that it may meet. Such reactions run where doses overlap, and are only analogues of those on a surface. The reaction was listed by rule, so the same pair may react faster in another way, and its molecules may never have been made. Each is taken as a monomer, though some, such as BH3 and many of Al's, dimerise. Formulas show which atoms are joined, and no multiple bonds.", "method": {"program": "PySCF 2.15.1, in Gaussian basis sets with density fitting. Elements beyond Kr have scalar-relativistic core potentials, and lighter ones no relativity.", "search": "The learned potential OrbMol-v2 searched each molecule's shapes, conformers and spins. It sought the path from random guesses with the bonds half made, and by drawing the free molecules together, and followed each saddle down on both sides. Isomers of one complex are taken to interconvert freely.", "structures": "The lowest few forms of each molecule and the lowest path's saddles were relaxed in ωB97X-D3(BJ), in def2-TZVP with def2-SVP on C and H. So were that path's intermediates, and the reactants' complex and the deepest one where the potential binds them by over 34 kJ/mol, in one whole spin. That functional also gave the harmonic vibrations (by finite differences), the dipoles, the Mayer bond orders and the Hirshfeld charges, whose free atoms are spherical, spin-restricted Hartree–Fock ones.", "energies": "Single points on those structures in def2-TZVPD, with no counterpoise correction. ωB97M-V is the main method, and each molecule has the spin that is lowest in it. Open shells are unrestricted, and so is a singlet saddle, pair's complex or molecule with a partly filled d shell, where ωB97X-D3(BJ) finds that lower. Those states were tested for stability only in that functional, from which the others start. The d⁰ molecules of Cr, Ru and Os were tested too, unless a doubt says otherwise, but are taken as open shells only where all four functionals prefer that by 8 kJ/mol or more, since exact exchange favours it. Other singlet molecules are restricted and untested. r²SCAN has no exact exchange, and usually puts barriers too low. Spin–orbit coupling is left out, but for the levels of free O, OH and halogen atoms, which are from separate first-order PBE0 runs in our DFT code.", "thermal_terms": "Ideal gases at 1 bar, of rigid rotors with unscaled harmonic vibrations, each in one conformer. The entropy of modes under about 100 cm⁻¹ is damped by Grimme's formula. All the methods share these terms.", "rates": "Transition-state theory from the free reactants over each saddle, with Eckart's tunnelling. That is in series with their meeting, as hard spheres 5 Å across, and with the products' parting, by detailed balance with such a meeting (or for a single product, with its falling apart at kT/h). They're forward rates, in the limit of high pressure, with any complex in a steady state. An error of 10 kJ/mol changes one eightfold at 300 °C. The shared entropies' error can be tenfold too, and isn't in the spread."}, "known_errors": ["Against measurements on small molecules, ωB97M-V missed three of our five marks. Its reaction enthalpies are off by 7 kJ/mol on average (8%) in 27 cases with no transition metal, which passed, and by 20 (24%) in 14 with one, which missed. Its 16 rates of abstraction are off threefold on average, which passed. Its 12 other rates are off twentyfold, and their changes between like cases by 106%, which missed. The worst are its only two of transition metals: Ti(NMe2)4 with NH3 is ten million times too slow, for no known reason, and Fe(CO)4 with H2, which changes spin, 20,000 times too fast. Its 20 activation energies are off by 7 kJ/mol (42%), which missed. In that order CCSD(T), which lacks that Ti case, is off by 6%, 16%, elevenfold, eightfold and 21%. Four more cases have no calculated rate. Nearly all the rates are of silanes and germanes, and none is of Mo, W, Ru, Rh or Ir, nor of an exchange between centres, a silylation, an addition to an oxo or a transfer of O.", "In 47 random cases with a rate, most of them small, a separate search from other random starts gave one over ten times higher in 1 (2%), by 300,000 times, and over ten times lower in 2.", "DFT refines only the potential's lowest saddle for a stage, unless that fails. "], "molecules": {"Ga(C2H5)3": {"spin": "singlet", "reacting_bonds": ["C–H 1.11 Å, order 0.92"], "charges_e": ["Ga +0.50", "C -0.23"], "dipole_D": 0.0, "symmetry_number": 3}, "O": {"spin": "triplet", "dipole_D": 0.0, "symmetry_number": 1}, "Ga(CH3CH)(C2H5)2": {"spin": "doublet", "charges_e": ["Ga +0.46"], "dipole_D": 0.57, "symmetry_number": 1}, "OH": {"spin": "doublet", "reacting_bonds": ["O–H 0.98 Å, order 0.99"], "charges_e": ["O -0.17"], "dipole_D": 1.75, "symmetry_number": 1}}, "reaction_enthalpy_at_298_K_kJ_mol": {"ωB97M-V": -38.7, "PW6B95-D3(BJ)": -39.2, "PBE0-D3(BJ)": -45.0, "r²SCAN-D4": -63.6, "range": "24.9 kJ/mol, 53% of their mean size", "signs": "agree"}, "of_which_zero_point_kJ_mol": -11.4, "reaction_entropy_at_298_K_J_mol_K": 33.3, "ωB97M-V_reaction_free_energy_at_1_bar_kJ_mol": {"100 °C": -51.2, "200 °C": -54.9, "300 °C": -58.6, "400 °C": -62.4}, "paths": [{"whole_spin": "triplet", "tries": 224, "path": "The lowest found. A lower one may exist.", "stages": [{"saddle_between": "the reactants' complex and the products' complex, by descents on the potential, whose saddle is like this one", "imaginary_mode_cm-1": "1590i", "enthalpy_over_the_free_reactants_at_298_K_kJ_mol": {"ωB97M-V": -93.6, "PW6B95-D3(BJ)": -104.9, "PBE0-D3(BJ)": -110.2, "r²SCAN-D4": -147.4, "range": "53.8 kJ/mol, 47% of their mean size", "signs": "agree"}, "of_which_zero_point_kJ_mol": -14.5, "entropy_at_298_K_J_mol_K": -109.6, "parting": ["C–H 1.29 Å, order 0.54"], "forming": ["O–H 1.22 Å, order 0.43"], "other_bonds_between_the_two": ["Ga–O 1.87 Å, order 0.87", "C–O 2.38 Å, order 0.13"], "charge_on_the_first_reactants_atoms_e": 0.35, "spin_on_them": 1.38, "structure_Å": "Ga 0.00 0.00 0.00; C 0.33 -2.36 0.80; H -0.66 -2.78 1.02; H 0.55 -2.12 -0.45; C 1.49 -2.55 1.70; H 1.25 -2.27 2.74; H 1.81 -3.61 1.71; H 2.36 -1.95 1.37; C -1.95 0.25 0.05; H -2.16 1.23 -0.42; H -2.27 0.37 1.10; C -2.75 -0.85 -0.65; H -3.83 -0.65 -0.65; H -2.60 -1.83 -0.16; H -2.43 -0.98 -1.70; C 1.40 1.06 0.90; H 1.46 0.70 1.94; H 1.05 2.11 0.98; C 2.77 0.99 0.22; H 3.12 -0.05 0.12; H 2.73 1.39 -0.81; H 3.54 1.55 0.77; O 0.63 -1.22 -1.27"}], "lowest_complexes_found": [{"what": "the products' complex", "enthalpy_over_the_free_reactants_at_298_K_kJ_mol": {"ωB97M-V": -217.5, "PW6B95-D3(BJ)": -221.0, "PBE0-D3(BJ)": -224.2, "r²SCAN-D4": -261.9, "range": "44.4 kJ/mol, 19% of their mean size", "signs": "agree"}, "entropy_at_298_K_J_mol_K": -90.1, "parting": ["C–H 3.95 Å, order 0.00"], "forming": ["O–H 0.96 Å, order 0.95"], "other_bonds_between_the_two": ["Ga–O 1.82 Å, order 1.08"], "charge_on_the_first_reactants_atoms_e": 0.42, "spin_on_them": 1.96}, {"what": "the reactants' complex", "enthalpy_over_the_free_reactants_at_298_K_kJ_mol": {"ωB97M-V": -145.9, "PW6B95-D3(BJ)": -155.5, "PBE0-D3(BJ)": -154.3, "r²SCAN-D4": -189.8, "range": "43.9 kJ/mol, 27% of their mean size", "signs": "agree"}, "entropy_at_298_K_J_mol_K": -98.9, "parting": ["C–H 1.10 Å, order 0.94"], "forming": ["O–H 3.12 Å, order 0.00"], "other_bonds_between_the_two": ["Ga–O 1.83 Å, order 1.01"], "charge_on_the_first_reactants_atoms_e": 0.32, "spin_on_them": 1.04}]}], "rates": {"°C": [100, 200, 300, 400], "log10_rate_constant_cm3_per_molecule_and_s": {"ωB97M-V": [-9.2, -9.2, -9.1, -9.1], "PW6B95-D3(BJ)": [-9.2, -9.2, -9.1, -9.1], "PBE0-D3(BJ)": [-9.2, -9.2, -9.1, -9.1], "r²SCAN-D4": [-9.2, -9.2, -9.1, -9.1], "range": [0.0, 0.0, 0.0, 0.0]}, "ωB97M-V_log10_chance_per_collision": [0.0, 0.0, 0.0, 0.0], "ωB97M-V_limited_at_300_°C_by": "the reactants' meeting, so this is only a ceiling, and the need to line up can make the real rate far lower", "ωB97M-V_tunnelling_factor_at_the_highest_saddle": [1.0, 1.0, 1.0, 1.0]}, "doubts": ["Some of these results are doubtful; see the notes after them."], "notes_on_the_results": {"doubts": ["Its highest saddle lies below the free reactants in electronic energy, where transition-state theory overstates the rate. No barrier was sought on the way into the complex before it.", "At 100 °C and 1 bar a complex's free energy in ωB97M-V is 133 kJ/mol under both the free reactants' and the products'. So once collisions have cooled it the pair can be held there, and the products may come far more slowly than this rate, which counts only free reactants."]}, "run_times": ["search over shapes, conformers and spins, with the learned potential OrbMol-v2, 3 runs (2 to 22 atoms): 9 to 76 s each on 4 vCPUs (AMD EPYC, Intel Xeon).", "ωB97X-D3(BJ) relaxations and vibrations, and single points in four functionals, in PySCF, 2 runs (21 to 22 atoms): 920 to 1,162 s each on 8 vCPUs (AMD EPYC).", "ωB97X-D3(BJ) relaxations and vibrations, and single points in four functionals, in PySCF, 2 runs (1 to 2 atoms): 5 to 7 s each on 4 vCPUs (AMD EPYC).", "search for a reaction's path, with the learned potential OrbMol-v2, 2 runs (23 atoms): 767 to 873 s each on 16 vCPUs (AMD EPYC, Intel Xeon).", "ωB97X-D3(BJ) saddle search and vibrations, and single points in four functionals, in PySCF (23 atoms): 2,282 s on 8 vCPUs (AMD EPYC).", "ωB97X-D3(BJ) relaxation of a complex, its vibrations, and single points in four functionals, in PySCF, 2 runs (23 atoms): 2,226 to 2,550 s each on 8 vCPUs (AMD EPYC)."]}